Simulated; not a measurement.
{"material": "Pm-3m NiAl(110) on P3₁21 GeO₂(10-11)", "family": "metals on semiconductors and insulators", "design": {"substrate": "GeO2 P3_121", "film": "NiAl", "fit": 1}, "method": "One abrupt interface between two stoichiometric slabs in vacuum, at 0 K, with the film strained to the substrate. Indices are on the axes of each space group's standard setting. Each crystal was relaxed beforehand in r²SCAN+rVV10 in VASP. The learned potential PET-MAD ranked its faces and endings, and with D3 chose the arrangement, and but for magnetic metals and some other magnets set the film's thinning and inner displacements and each slab's far face, which DFT holds as they are. r²SCAN+rVV10 in our DFT code (PAW, 480 eV, dipole correction) relaxed up to 6 Å on each side of the interface, and the same atoms of each slab alone, for up to three pairs of endings. The values are those of the pair with the highest work of separation less the cost of its two cuts, which is the potential's less what the bare slabs gain in DFT. That pair's bare substrate is then looked up in a table, made once beforehand, of the slabs that this library's calculations relaxed for the same cut of that face. The lowest in the same cell and on the same k-mesh is taken, unless one on another mesh, or in a smaller cell that tiles this one, is clearly lower. Any with more paired anions is passed over. The table's slab is run as it stands, in this cell and on this k-mesh, and here it's 0.21 J/m² lower than the search's own. So the work of separation, the substrate's bare levels and the dipole are that slab's. The bare film is the search's own, and may not be its lowest. The field that carries the joined cell's band edges to the interface is still fitted with the search's own slab. Band edges are those of the unstrained bulk crystals in HSE06, plus any spin–orbit shift, lined up by the atoms' potentials in each slab's middle, and followed to the interface along any field there. The spin–orbit shifts of GeO₂ are from r²SCAN in VASP.", "check_against_measurements": {"summary": "The barriers were compared with published measurements on 249 pairs, whatever face was measured and with a pair's two barriers related by its measured gap, and were 0.45 eV off for electrons and 0.53 for holes (root mean square), with the largest misses on wide gaps. Their differences between two substrates under one metal beat predicting none, though for electrons only narrowly without the gaps of over 5 eV, but those between two metals on one substrate didn't: they were 0.44 eV off against 0.38, though 70% of those measured at 0.2 eV or more had the right sign. The works were compared with those of 62 pairs, mostly from liquid drops on ceramics or glass and then raised by 28% (the median by which the solid metals' calculated surface energies exceed their liquids' measured surface tensions), and were 0.76 J/m² too high on average, most of all on nitrides, SiC and diamond, and their differences were worse than predicting none (1.04 against 0.54 J/m²). The dipole is unchecked. Where two metals' barriers were calculated to differ by 0.65 eV or more, the measured difference was typically a third of that, so a ranking of metals is the calculation's, and may not hold in real contacts. The 25 electron barriers that were calculated at 0.6 eV or less, with 1.5 eV or more for holes, were 0.5 eV too low on average. About a fifth of the library was added after this comparison: most of its magnets, ordered alloys and semimetals, every crystal of over 24 atoms, and those with Pr, Nd or a noble gas. Eleven electron barriers with those metals, seven of them Cr's, were then 0.77 eV off, or 0.43 without Cr on BN, which was 2.2 eV too low. Three more were stopped unfinished.", "properties": {"electron barrier": {"bar": "missed, with an error in a change of substrate of 0.63 eV, against a bar of 0.40 and 1.31 for predicting no change", "least_change_taken_as_resolved": "0.65 eV"}, "hole barrier": {"bar": "missed, with an error in a change of substrate of 0.80 eV, against a bar of 0.40 and 1.71 for predicting no change", "least_change_taken_as_resolved": "0.8 eV"}}, "failed": {"a barrier's change between two metals on one substrate": "an error of 0.44 eV, against a bar of 0.40 and 0.38 for predicting no change", "work of separation": "an error in a change of 1.04 J/m², against a bar of 0.45 and 0.54 for predicting no change"}}, "known_limit": "Against measurements of liquid metals on crystals with a gap, this method's works of separation did worse than predicting no change. They are those of ideal, clean faces, and can be many times the measured ones, above all on diamond, SiC and nitrides.", "warnings": ["Nothing tests how far the two crystals would react in time, or whether this interface could be grown. Other faces, endings or oxygen contents can give very different values."], "caution": "Some of these results are doubtful; see the notes after them.", "substrate": {"formula": "GeO2", "space_group": "P3_121", "lattice_lengths_A": [4.927, 4.927, 5.651], "face": "(10-11)", "cells_in_the_ending": 1, "outer_planes_before_relaxing": "O, GeO at 0.9 Å, GeO₂ at 1.3 Å, GeO at 1.8 Å", "on_the_relaxed_bare_face": "each element's outermost atom lies at a depth of 0.0 Å for O and 1.1 Å for Ge", "hse06_gap_eV": 5.43, "r2scan_rvv10_gap_without_spin_orbit_coupling_eV": 4.14, "spin_orbit_coupling_included": true, "bare_ionisation_energy_eV": 9.48, "bare_electron_affinity_eV": 4.05}, "film": {"formula": "NiAl", "space_group": "Pm-3m", "lattice_lengths_A": [2.857, 2.857, 2.857], "face": "(110)", "cells_in_the_ending": 1, "outer_planes_before_relaxing": "NiAl, NiAl at 2.0 Å", "on_the_relaxed_bare_face": "each element's outermost atom lies at a depth of 0.0 Å for Al and 0.2 Å for Ni", "note": "The lattice lengths are the unstrained crystal's, and the bare levels the strained film's.", "bare_work_function_eV": 4.94}, "fit": "6 cells of NiAl(110) on 2 of GeO₂(10-11), with [1-11] along [1-210], in 69.8 Å² and 180 atoms; the film is strained by +1.2% and −0.4% in the plane and −0.1% along its normal", "values": {"electron_barrier_eV": 0.69, "hole_barrier_eV": 4.74, "work_of_separation_J_per_m2": 1.61, "shortest_distance_across_A": 1.8, "interface_dipole_eV": 0.2}, "standard_errors": {}, "definitions": {"electron_barrier_eV": "The substrate's conduction edge less the Fermi level.", "hole_barrier_eV": "The Fermi level less the substrate's valence edge.", "work_of_separation_J_per_m2": "The energy to part the interface into two relaxed slabs, with the film still strained.", "shortest_distance_across_A": "The shortest distance between an atom of the substrate and one of the film.", "interface_dipole_eV": "How far joining raises the film's levels against the substrate's, from where a common vacuum level puts them."}, "search": ["the learned potential PET-MAD, with D3's dispersion, relaxed 32 placings, and has a work of separation of 1.92 J/m² for this one, against its own bare slabs", "GeO₂ ends, before relaxing and in one cell of its face, in O, GeO at 0.9 Å, GeO₂ at 1.3 Å, GeO at 1.8 Å", "NiAl ends, before relaxing and in one cell of its face, in NiAl, NiAl at 2.0 Å"], "other_endings": [], "bonding": "shortest distance across 1.80 Å (Al–O, the film's atom first); contacts within 1.17 times their covalent radii and 0.7 Å of both atoms' shortest: Al–O 7.2 per nm² at 1.80–2.13 Å, Ni–O 1.4 per nm² at 2.04 Å, Ni–Ge 2.9 per nm² at 2.25–2.33 Å, Al–Ge 1.4 per nm² at 2.81 Å", "structure": {"cell_A": [[4.927, 0.0, 0.0], [0.0, 14.162, 0.0], [0.0, 0.0, 44.8]], "symbols": "O O Ge O Ge O Ge O O O O Ge O Ge O Ge O O O O Ge O Ge O Ge O O O O Ge O Ge O Ge O O O O Ge O Ge O Ge O O O O Ge O Ge O Ge O O O O Ge O Ge O Ge O O O O Ge O Ge O Ge O O O O Ge O Ge O Ge O O O O Ge O Ge O Ge O O O O Ge O Ge O Ge O O O O Ge O Ge O Ge O O Ni Al Ni Al Ni Al Ni Al Ni Al Ni Al Ni Al Ni Al Ni Al Ni Al Ni Al Ni Al Ni Al Ni Al Ni Al Ni Al Ni Al Ni Al Ni Al Ni Al Ni Al Ni Al Ni Al Ni Al Ni Al Ni Al Ni Al Ni Al Ni Al Ni Al Ni Al Ni Al Ni Al Ni Al Ni Al Ni Al", "substrate_atoms": 108, "positions_from_the_learned_potential_A": [[1.52, 1.93, 6.78], [4.48, 4.03, 7.49], [3.96, 14.14, 8.88], [2.32, 5.78, 8.08], [0.6, 2.66, 7.93], [4.75, 6.81, 8.63], [3.93, 5.26, 8.53], [4.39, 1.62, 8.94], [1.4, 3.35, 9.42], [3.9, 4.8, 10.24], [1.8, 6.72, 10.83], [1.16, 2.75, 11.01], [2.0, 1.22, 11.31], [2.81, 5.28, 11.47], [4.5, 2.46, 11.7], [3.62, 1.0, 11.9], [1.73, 4.05, 12.04], [3.76, 5.78, 12.83], [3.76, 0.46, 13.54], [1.73, 2.19, 14.33], [3.56, 5.3, 14.5], [4.37, 3.77, 14.79], [2.73, 0.87, 14.89], [1.91, 5.05, 14.98], [1.1, 3.52, 15.27], [4.19, 6.62, 15.45], [3.76, 1.27, 16.23], [1.3, 3.04, 16.95], [4.19, 4.77, 17.73], [3.56, 0.79, 17.91], [1.91, 6.34, 18.2], [0.26, 3.44, 18.29], [1.91, 0.54, 18.39], [3.56, 6.09, 18.68], [4.19, 2.12, 18.85], [1.3, 3.85, 19.64], [3.76, 5.61, 20.35], [4.27, 0.24, 21.36], [1.12, 3.34, 21.3], [1.92, 1.83, 21.7], [2.67, 6.02, 21.63], [4.39, 3.11, 21.78], [3.59, 1.61, 22.17], [1.77, 4.66, 22.26], [3.56, 6.56, 23.05], [3.7, 1.28, 23.89], [1.56, 2.91, 25.03], [3.26, 5.82, 24.59], [4.16, 4.34, 24.72], [2.68, 1.62, 25.24], [1.64, 5.7, 25.19], [0.67, 4.3, 25.79], [1.67, 0.22, 25.73], [3.84, 1.51, 26.64], [3.99, 9.01, 6.78], [2.02, 11.11, 7.49], [1.49, 7.06, 8.88], [4.78, 12.87, 8.08], [3.07, 9.74, 7.93], [2.28, 13.89, 8.63], [1.46, 12.34, 8.53], [1.93, 8.7, 8.94], [3.87, 10.43, 9.42], [1.43, 11.88, 10.24], [4.27, 13.8, 10.83], [3.62, 9.83, 11.01], [4.47, 8.3, 11.31], [0.34, 12.36, 11.47], [2.04, 9.54, 11.7], [1.15, 8.08, 11.9], [4.19, 11.13, 12.04], [1.3, 12.86, 12.83], [1.3, 7.54, 13.54], [4.19, 9.28, 14.33], [1.1, 12.38, 14.5], [1.91, 10.85, 14.79], [0.26, 7.95, 14.89], [4.37, 12.13, 14.98], [3.56, 10.6, 15.27], [1.73, 13.71, 15.45], [1.3, 8.36, 16.23], [3.76, 10.12, 16.95], [1.73, 11.85, 17.73], [1.1, 7.87, 17.91], [4.37, 13.42, 18.2], [2.73, 10.52, 18.29], [4.37, 7.62, 18.39], [1.1, 13.17, 18.68], [1.73, 9.2, 18.85], [3.76, 10.93, 19.64], [1.3, 12.69, 20.35], [1.64, 7.32, 21.07], [3.55, 10.44, 21.3], [4.33, 8.9, 21.59], [0.34, 13.02, 21.76], [1.91, 10.17, 21.84], [1.06, 8.65, 22.03], [4.25, 11.7, 22.27], [1.53, 13.28, 23.06], [1.15, 8.1, 23.71], [4.08, 9.85, 24.78], [1.22, 12.98, 24.74], [2.05, 11.68, 25.69], [0.15, 8.44, 25.07], [4.45, 12.68, 24.91], [3.9, 11.26, 25.87], [3.98, 7.11, 25.69], [1.16, 8.61, 26.49], [1.34, 3.5, 37.88], [0.51, 5.87, 38.02], [4.62, 4.68, 35.91], [2.16, 4.68, 35.97], [1.34, 3.5, 33.95], [0.51, 5.86, 33.94], [4.66, 4.69, 31.93], [2.19, 4.7, 31.93], [1.35, 3.49, 29.95], [0.57, 5.87, 29.93], [4.75, 4.66, 27.94], [2.26, 4.73, 28.02], [2.98, 5.86, 37.88], [2.16, 8.23, 38.02], [1.33, 7.04, 35.91], [3.8, 7.04, 35.97], [2.98, 5.86, 33.95], [2.16, 8.22, 33.94], [1.35, 7.06, 31.94], [3.82, 7.06, 31.94], [3.07, 5.93, 29.92], [2.15, 8.24, 29.94], [1.41, 7.02, 28.04], [3.84, 7.02, 27.67], [1.34, 10.59, 37.88], [0.51, 12.95, 38.02], [4.62, 11.77, 35.91], [2.16, 11.77, 35.97], [1.34, 10.58, 33.95], [0.51, 12.94, 33.94], [4.62, 11.76, 31.94], [2.14, 11.77, 31.93], [1.3, 10.62, 29.86], [0.47, 12.95, 29.92], [4.47, 11.74, 27.99], [1.98, 11.82, 27.71], [4.62, 8.22, 37.88], [3.8, 10.59, 38.02], [2.98, 9.4, 35.91], [0.51, 9.4, 35.97], [4.62, 8.22, 33.95], [3.8, 10.58, 33.94], [2.97, 9.4, 31.95], [0.51, 9.41, 31.93], [4.62, 8.21, 29.86], [3.77, 10.59, 30.0], [3.01, 9.47, 28.11], [0.48, 9.44, 27.93], [2.98, 12.95, 37.88], [2.16, 1.15, 38.02], [1.33, 14.13, 35.91], [3.8, 14.13, 35.97], [2.98, 12.94, 33.95], [2.16, 1.14, 33.94], [1.31, 14.11, 31.93], [3.77, 14.11, 31.94], [2.93, 12.93, 29.87], [2.11, 1.11, 29.96], [1.29, 14.14, 28.02], [3.77, 14.16, 27.87], [4.62, 1.14, 37.88], [3.8, 3.51, 38.02], [2.98, 2.32, 35.91], [0.51, 2.32, 35.97], [4.62, 1.14, 33.95], [3.8, 3.5, 33.94], [2.97, 2.32, 31.93], [0.5, 2.32, 31.95], [4.56, 1.13, 29.93], [3.83, 3.53, 29.96], [2.8, 2.4, 28.14], [0.36, 2.31, 27.9]], "relaxed_positions_A": [[1.52, 1.93, 6.78], [4.48, 4.03, 7.49], [3.96, 14.14, 8.88], [2.32, 5.78, 8.08], [0.6, 2.66, 7.93], [4.75, 6.81, 8.63], [3.93, 5.26, 8.53], [4.39, 1.62, 8.94], [1.4, 3.35, 9.42], [3.9, 4.8, 10.24], [1.8, 6.72, 10.83], [1.16, 2.75, 11.01], [2.0, 1.22, 11.31], [2.81, 5.28, 11.47], [4.5, 2.46, 11.7], [3.62, 1.0, 11.9], [1.73, 4.05, 12.04], [3.76, 5.78, 12.83], [3.76, 0.46, 13.54], [1.73, 2.19, 14.33], [3.56, 5.3, 14.5], [4.37, 3.77, 14.79], [2.73, 0.87, 14.89], [1.91, 5.05, 14.98], [1.1, 3.52, 15.27], [4.19, 6.62, 15.45], [3.76, 1.27, 16.23], [1.3, 3.04, 16.95], [4.19, 4.77, 17.73], [3.56, 0.79, 17.91], [1.91, 6.34, 18.2], [0.26, 3.44, 18.29], [1.91, 0.54, 18.39], [3.56, 6.09, 18.68], [4.19, 2.12, 18.85], [1.3, 3.85, 19.64], [3.76, 5.61, 20.35], [4.27, 0.24, 21.35], [1.12, 3.33, 21.31], [1.93, 1.82, 21.65], [2.67, 6.03, 21.65], [4.39, 3.09, 21.76], [3.58, 1.6, 22.18], [1.76, 4.66, 22.24], [3.56, 6.56, 23.05], [3.7, 1.28, 23.89], [1.58, 2.94, 24.95], [3.27, 5.82, 24.61], [4.19, 4.35, 24.68], [2.69, 1.65, 25.26], [1.63, 5.71, 25.12], [0.68, 4.3, 25.78], [1.67, 0.25, 25.68], [3.86, 1.48, 26.63], [3.99, 9.01, 6.78], [2.02, 11.11, 7.49], [1.49, 7.06, 8.88], [4.78, 12.87, 8.08], [3.07, 9.74, 7.93], [2.28, 13.89, 8.63], [1.46, 12.34, 8.53], [1.93, 8.7, 8.94], [3.87, 10.43, 9.42], [1.43, 11.88, 10.24], [4.27, 13.8, 10.83], [3.62, 9.83, 11.01], [4.47, 8.3, 11.31], [0.34, 12.36, 11.47], [2.04, 9.54, 11.7], [1.15, 8.08, 11.9], [4.19, 11.13, 12.04], [1.3, 12.86, 12.83], [1.3, 7.54, 13.54], [4.19, 9.28, 14.33], [1.1, 12.38, 14.5], [1.91, 10.85, 14.79], [0.26, 7.95, 14.89], [4.37, 12.13, 14.98], [3.56, 10.6, 15.27], [1.73, 13.71, 15.45], [1.3, 8.36, 16.23], [3.76, 10.12, 16.95], [1.73, 11.85, 17.73], [1.1, 7.87, 17.91], [4.37, 13.42, 18.2], [2.73, 10.52, 18.29], [4.37, 7.62, 18.39], [1.1, 13.17, 18.68], [1.73, 9.2, 18.85], [3.76, 10.93, 19.64], [1.3, 12.69, 20.35], [1.65, 7.32, 21.06], [3.54, 10.43, 21.3], [4.33, 8.89, 21.53], [0.35, 13.03, 21.78], [1.9, 10.16, 21.82], [1.05, 8.64, 22.03], [4.25, 11.7, 22.25], [1.55, 13.27, 23.05], [1.13, 8.1, 23.69], [4.09, 9.88, 24.73], [1.24, 12.98, 24.75], [2.09, 11.69, 25.69], [0.13, 8.46, 25.07], [4.47, 12.66, 24.86], [3.93, 11.26, 25.87], [3.98, 7.13, 25.68], [1.17, 8.64, 26.46], [1.34, 3.51, 37.92], [0.52, 5.87, 38.05], [4.63, 4.69, 35.95], [2.16, 4.69, 36.0], [1.34, 3.51, 33.98], [0.52, 5.87, 33.97], [4.66, 4.69, 31.97], [2.19, 4.7, 31.95], [1.37, 3.49, 29.95], [0.57, 5.86, 29.95], [4.79, 4.65, 27.94], [2.29, 4.72, 28.04], [2.99, 5.87, 37.92], [2.16, 8.23, 38.05], [1.34, 7.05, 35.95], [3.81, 7.05, 36.0], [2.99, 5.87, 33.98], [2.16, 8.23, 33.97], [1.36, 7.06, 31.97], [3.83, 7.06, 31.96], [3.06, 5.93, 29.96], [2.16, 8.24, 29.97], [1.44, 7.02, 28.06], [3.87, 6.98, 27.7], [1.34, 10.59, 37.92], [0.52, 12.95, 38.05], [4.63, 11.77, 35.95], [2.16, 11.77, 36.0], [1.34, 10.59, 33.98], [0.52, 12.95, 33.97], [4.63, 11.76, 31.99], [2.15, 11.77, 31.94], [1.34, 10.62, 29.85], [0.47, 12.94, 29.94], [4.48, 11.72, 28.0], [1.98, 11.83, 27.73], [4.63, 8.23, 37.92], [3.81, 10.59, 38.05], [2.99, 9.41, 35.95], [0.52, 9.41, 36.0], [4.63, 8.23, 33.98], [3.81, 10.59, 33.97], [2.98, 9.4, 31.97], [0.52, 9.41, 31.94], [4.61, 8.2, 29.85], [3.8, 10.6, 30.02], [3.05, 9.48, 28.12], [0.52, 9.43, 27.94], [2.99, 12.95, 37.92], [2.16, 1.15, 38.05], [1.34, 14.13, 35.95], [3.81, 14.13, 36.0], [2.99, 12.95, 33.98], [2.16, 1.15, 33.97], [1.31, 14.11, 31.95], [3.78, 14.11, 31.95], [2.93, 12.93, 29.85], [2.12, 1.11, 29.99], [1.3, 14.15, 28.03], [3.79, 14.14, 27.87], [4.63, 1.15, 37.92], [3.81, 3.51, 38.05], [2.99, 2.33, 35.95], [0.52, 2.33, 36.0], [4.63, 1.15, 33.98], [3.81, 3.51, 33.97], [2.97, 2.33, 31.96], [0.51, 2.32, 31.97], [4.57, 1.12, 29.93], [3.85, 3.53, 29.98], [2.83, 2.38, 28.14], [0.4, 2.3, 27.93]], "largest_force_eV_per_A": 0.031}, "notes_on_the_results": {"warnings": ["The slab of GeO₂ carries a field, by which its levels are put 0.15 eV higher at the interface than in its middle. The values are less sure for that.", "Alone, the slab of GeO₂ has states deep in its gap, as a face that isn't fully reconstructed does. Its bare levels, the dipole and the work may therefore be far from a real surface's, and so may the line-up where the crystals hardly bond.", "Alone, the slab of GeO₂ has rearranged, moving an atom of O by 2.0 Å. Its bare levels are that slab's, and the work is measured against it.", "The method joins the film to the table's slab again only where under 0.5 J/m² of work is left, so this joined cell is the search's own, and may not be the lowest. A lower one would have a higher work, and could have another line-up and dipole.", "The comparison with measurements had each search's own bare slabs and joined cell, so it doesn't test a work that is found this way."]}, "run_times": ["structure search with the learned potential PET-MAD and D3 (180 atoms): 775 s on 16 vCPUs (AMD EPYC).", "r²SCAN+rVV10 potentials and edges of a bulk crystal in our DFT code (9 atoms): 4 s on 16 vCPUs (AMD EPYC).", "HSE06 band edges of a bulk crystal in our DFT code (9 atoms): 9 s on 16 vCPUs (AMD EPYC).", "r²SCAN+rVV10 relaxation of a slab in our DFT code, 3 runs (72 to 180 atoms): 107 to 996 s each on 16 vCPUs (Intel Xeon).", "r²SCAN+rVV10 single point of a slab in our DFT code, 3 runs (72 to 180 atoms): 75 to 779 s each on 16 vCPUs (Intel Xeon).", "r²SCAN+rVV10 single point of the table's slab in our DFT code (108 atoms): 83 s on 16 vCPUs (AMD EPYC).", "HSE06 band edges of GeO₂, at listed points and over the zone, in our DFT code (9 atoms): 12 s on 16 vCPUs (Intel Xeon)."]}